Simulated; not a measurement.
{"property": "nucleation of a metal on a surface: a small cluster, flat against heaped", "metal": "Mg", "atoms": 6, "substrate": "Ta(110)", "series": ["Mg clusters on Ta(110), by the number of atoms", "Clusters of 6 atoms on Ta(110), by the metal", "Clusters of 6 Mg atoms, by the substrate"], "slab": "The slab was cut from the bulk crystal, and its lowest 48 atoms are held. Its cell has 96 atoms.", "method": "Plane-wave PAW DFT, with a dipole correction, a 3×3 k-mesh and 0.15 eV of Gaussian smearing, from which the energies are extrapolated to none. r²SCAN+rVV10 (cutoff 450 eV) chose the structures. RPBE (420 eV) and PBEsol (420 eV) relaxed those again wherever they give a value, with no wider search. Each of these has its own lattice constant. In the DFT code each final energy had a search for lower electronic states with collinear spins, which doesn't try every magnetic order. There is no spin–orbit, zero-point or thermal term, and no vibrations were calculated. The free atom is in each method's lowest state, which needn't be the real atom's.", "search": "The learned potentials PET-MAD-S v1.6.0 and PET-OMat-S v1.0.0 (with D3) relaxed 200 random, grown and altered starts, and any that split or came within 4.3 Å of its periodic image was dropped. r²SCAN+rVV10 at 450 eV on a 2×2 k-mesh shifted off Γ began to relax 18 of their low structures, and went on with 8, of which 4 had the full settings. A potential also chose some of the relaxations' steps, but every structure here ends on DFT's own forces (at most 0.06 eV/Å, or 0.08 in the other relaxed methods).", "definitions": "A cluster is heaped if an atom sits on top of others, or stands over 1.2 Å above one and clearly further from the slab, so an upright one counts. Any other is called flat, and can be tilted, puckered or even three-dimensional. Either may be a saddle. One under which a bond of the slab has parted counts apart, as reacted. Reactions, alloying and defects weren't searched for. But for their difference, the energies are of the lower of flat and heaped, and a positive binding is a gain.", "known_errors": "This method missed our own marks against measurements. In r²SCAN+rVV10, dimers' binding on metals had a median error of 47% (0.09 eV; always guessing the measured median gives 34%), too strong in 6 of 14, with the right sign in 10 of 11 changes over 0.1 eV. Lone atoms' binding, nearly all on metals, had a median error of 26% (0.53 eV; always guessing the measured median gives 15%), too strong in 21 of 26, with the right sign in 48 of 62 changes over 0.1 eV. Whether the flat cluster of six is the lower gave the observed wetting in 50 of 59 pairs, and wrongly said 'wets' in 9 and 'does not wet' in 0, while guessing that metals alone are wetted gets 50. No nitride, silica or passivated face was among these. A search of twice the effort from another seed, on 25 random pairs of this sort, ended over 0.1 eV lower for 8 of 129 structures and as much higher for 1 (by at most 1.2 eV, or 11% of that one's binding against free atoms). It found 6 forms that the first hadn't, and missed 3. With a denser mesh (and a metal one layer thicker) or a wider sheet, the binding per atom of 12 clusters of four against free atoms moved by at most 0.09 eV (2%). Heaped less flat moved by at most 0.11 eV (10% of its mean size), but for one case whose new search missed the lowest heap, by 2.0 eV.", "doubts": ["Some of these results are doubtful; see the notes after them."], "energies_eV": {"heaped less flat, for the whole cluster (positive if flat is lower)": {"r²SCAN+rVV10": 1.03, "RPBE": 0.76, "PBEsol": 0.93}, "binding per atom, against lone adatoms": {"r²SCAN+rVV10": -0.04, "RPBE": 0.0, "PBEsol": 0.01}, "binding of the last atom, against a lone adatom": {"r²SCAN+rVV10": -0.03, "RPBE": 0.02, "PBEsol": 0.03}, "energy per atom over the bulk metal": {"r²SCAN+rVV10": -0.51, "RPBE": -0.38, "PBEsol": -0.45}, "binding per atom, against free atoms": {"r²SCAN+rVV10": 2.32, "RPBE": 1.72, "PBEsol": 2.16}, "binding against two clusters, of 4 and 2 atoms": {"r²SCAN+rVV10": 0.03, "RPBE": 0.1, "PBEsol": 0.13}, "binding against two clusters, of 3 and 3 atoms": {"r²SCAN+rVV10": 0.08, "RPBE": 0.15, "PBEsol": 0.21}}, "agreement_on_the_sign": {"heaped less flat, for the whole cluster (positive if flat is lower)": "all 3 methods agree", "binding per atom, against lone adatoms": "too close to tell, as a value is within 0.04 eV of zero"}, "structures_in_r²SCAN+rVV10": {"surface_cell_ang": [[11.41, -8.07], [7.61, 10.76]], "flat": {"shape": "planar", "raised_atoms": 0, "distances_between_neighbours_ang": [3.08, 3.08, 3.11, 3.23, 3.23, 3.23, 3.23, 3.26, 3.26], "each_atom's_nearest_in_the_slab_ang": ["Ta 2.91, Ta 2.96, Ta 3.21", "Ta 2.97, Ta 2.97, Ta 3.25", "Ta 2.97, Ta 2.97, Ta 3.26", "Ta 2.86, Ta 2.97, Ta 3.13", "Ta 2.91, Ta 2.96, Ta 3.21", "Ta 2.86, Ta 2.97, Ta 3.13"], "heights_over_the_clean_slab's_highest_atom_but_H_ang": [2.41, 2.48, 2.48, 2.4, 2.41, 2.4], "largest_move_of_a_slab_atom_but_H_ang": 0.1, "atoms'_Hirshfeld_moments_muB": [0.0, 0.0, 0.0, 0.0, 0.0, 0.0], "moment_of_the_cell_muB": 0.0, "work_function_eV": 3.85, "binding_within_the_cluster_lifted_off_and_frozen_eV": 1.88, "binding_of_that_frozen_cluster_to_the_slab_eV": 12.05, "distance_to_its_periodic_image_ang": 5.8, "atoms_from_its_middle_ang": ["Mg -2.46 -1.21 -0.02", "Mg -0.61 1.43 0.05", "Mg 0.61 -1.43 0.05", "Mg -1.16 -4.17 -0.03", "Mg 2.47 1.21 -0.02", "Mg 1.16 4.17 -0.03"], "nearest_slab_atoms_ang": ["Ta 0.46 2.74 -2.40", "Ta -0.45 -2.74 -2.40", "Ta 1.49 -0.08 -2.44", "Ta -1.49 0.07 -2.44", "Ta 3.37 2.70 -2.42", "Ta -3.37 -2.70 -2.42", "Ta 2.36 5.42 -2.44", "Ta -2.35 -5.43 -2.44", "Ta -0.46 5.41 -2.40", "Ta 0.46 -5.41 -2.40", "Ta -4.28 -0.03 -2.38", "Ta 4.29 0.03 -2.38", "Ta -2.36 2.74 -2.36", "Ta 2.37 -2.74 -2.36"]}, "heaped": {"shape": "three-dimensional", "raised_atoms": 1, "distances_between_neighbours_ang": [2.89, 2.94, 3.06, 3.16, 3.17, 3.28, 3.3, 3.33, 3.35, 3.38], "each_atom's_nearest_in_the_slab_ang": ["Ta 2.92, Ta 3.03, Ta 3.05", "Ta 2.92, Ta 3.07, Ta 3.27", "Ta 2.97, Ta 3.00, Ta 3.06", "Ta 4.59", "Ta 2.92, Ta 3.09, Ta 3.18", "Ta 2.89, Ta 2.94, Ta 3.11"], "heights_over_the_clean_slab's_highest_atom_but_H_ang": [2.45, 2.48, 2.49, 4.37, 2.49, 2.4], "largest_move_of_a_slab_atom_but_H_ang": 0.14, "bader_charge_e": 4.28, "atoms'_Hirshfeld_moments_muB": [0.0, 0.0, 0.0, 0.0, 0.0, 0.0], "moment_of_the_cell_muB": 0.0, "work_function_eV": 3.85, "binding_within_the_cluster_lifted_off_and_frozen_eV": 2.37, "binding_of_that_frozen_cluster_to_the_slab_eV": 10.54, "distance_to_its_periodic_image_ang": 6.8, "atoms_from_its_middle_ang": ["Mg -2.76 0.06 -0.32", "Mg -0.12 2.01 -0.30", "Mg 1.57 -0.93 -0.29", "Mg -0.57 -0.37 1.59", "Mg -1.18 -2.83 -0.29", "Mg 3.05 2.05 -0.38"], "nearest_slab_atoms_ang": ["Ta 1.80 0.86 -2.69", "Ta 0.00 -1.81 -2.76", "Ta -1.18 0.89 -2.78", "Ta -4.00 0.90 -2.84", "Ta 3.73 3.57 -2.81", "Ta 2.84 -1.83 -2.82", "Ta -2.93 -1.79 -2.74", "Ta 0.85 3.58 -2.75", "Ta -1.95 -4.51 -2.78", "Ta 4.68 0.89 -2.75"]}}, "lone_adatom": {"binding_against_the_free_atom_eV": {"r²SCAN+rVV10": 2.36, "RPBE": 1.72, "PBEsol": 2.15}, "in_r²SCAN+rVV10": {"each_atom's_nearest_in_the_slab_ang": ["Ta 2.89, Ta 2.89, Ta 3.24, Ta 3.26"], "heights_over_the_clean_slab's_highest_atom_but_H_ang": [2.33], "largest_move_of_a_slab_atom_but_H_ang": 0.05, "bader_charge_e": 1.03, "atoms'_Hirshfeld_moments_muB": [0.0], "moment_of_the_cell_muB": 0.0, "work_function_eV": 4.5}}, "free_atom's_unpaired_electrons": {"r²SCAN+rVV10": 0.0, "RPBE": 0.0, "PBEsol": 0.0}, "bulk_metal_cohesive_energy_eV": {"r²SCAN+rVV10": 1.82, "RPBE": 1.33, "PBEsol": 1.72}, "clean_slab_in_r²SCAN+rVV10": {"work_function_eV": 4.99}, "other_runs": "Those of the lone adatom, the clean slab and the other references are in this pair's record of two atoms, and each smaller cluster's in its own.", "notes_on_the_results": {"doubts": ["With 4 and 6 Mg a learned potential gave a lower structure that came too near its periodic image, such as an endless chain, so a larger cell may hold a lower and longer shape."]}, "run_times": ["search for a cluster's structures on the learned potential PET-MAD-S v1.6.0 (102 atoms): 251 s on 8 vCPUs (Intel Xeon).", "search for a cluster's structures on the learned potential PET-OMat-S v1.0.0 (102 atoms): 356 s on 8 vCPUs (AMD EPYC).", "r²SCAN+rVV10 points of a first look at a cluster (first steps chosen on PET-MAD-S v1.6.0, corrected to them), in the DFT code, 11 runs (102 atoms): 22 to 26 s each on one H100.", "r²SCAN+rVV10 points of a first look at a cluster (first steps chosen on PET-OMat-S v1.0.0, corrected to them), in the DFT code, 7 runs (102 atoms): 20 to 26 s each on one H100.", "r²SCAN+rVV10 points that relax a cluster (first steps chosen on PET-MAD-S v1.6.0, corrected to them), in the DFT code, 3 runs (102 atoms): 17 to 48 s each on one H100.", "r²SCAN+rVV10 points that relax a cluster (first steps chosen on PET-OMat-S v1.0.0, corrected to them), in the DFT code (102 atoms): 19 s on one H100.", "r²SCAN+rVV10 points that relax a cluster, with the search for lower states (first steps chosen on PET-MAD-S v1.6.0, corrected to them), in the DFT code, 2 runs (102 atoms): 100 to 102 s each on one H100.", "r²SCAN+rVV10 points that relax a cluster, with the search for lower states (first steps chosen on PET-OMat-S v1.0.0, corrected to them), in the DFT code, 2 runs (102 atoms): 76 to 94 s each on one H100.", "RPBE points that relax a cluster, with the search for lower states (first steps chosen on PET-MAD-S v1.6.0, corrected to them), in the DFT code (102 atoms): 38 s on one H100.", "PBEsol points that relax a cluster, with the search for lower states (first steps chosen on PET-MAD-S v1.6.0, corrected to them), in the DFT code (102 atoms): 41 s on one H100.", "r²SCAN+rVV10 single points of a cluster lifted off its slab, with the search for lower states, in the DFT code, 2 runs (6 atoms): 13 to 16 s each on one H100.", "RPBE points that relax a cluster, with the search for lower states (first steps chosen on PET-OMat-S v1.0.0, corrected to them), in the DFT code (102 atoms): 39 s on one H100.", "PBEsol points that relax a cluster, with the search for lower states (first steps chosen on PET-OMat-S v1.0.0, corrected to them), in the DFT code (102 atoms): 38 s on one H100."]}